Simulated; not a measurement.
{"material": "P-3m1 ThCu₂P₂(0001) on Pnma PbBr₂(001)", "family": "junctions of semiconductors and insulators", "design": {"substrate": "PbBr2", "film": "ThCu2P2", "fit": 1}, "method": "One abrupt interface between two stoichiometric slabs in vacuum, at 0 K, with the film strained to the substrate. Indices are on the axes of each space group's standard setting. Each crystal was relaxed beforehand in r²SCAN+rVV10 in VASP. The learned potential PET-MAD ranked its faces and endings, and with D3 chose the arrangement, and but for magnetic metals and some other magnets set the film's thinning and inner displacements and each slab's far face, which DFT holds as they are. r²SCAN+rVV10 in our DFT code (PAW, 480 eV, dipole correction) relaxed up to 6 Å on each side of the interface, and the same atoms of each slab alone, for up to three pairs of endings. The values are those of the pair with the highest work of separation less the cost of its two cuts, which is the potential's less what the bare slabs gain in DFT. Band edges are those of the unstrained bulk crystals in HSE06, plus any spin–orbit shift, lined up by the atoms' potentials in each slab's middle, and followed to the interface along any field there. The spin–orbit shifts of PbBr₂ and ThCu₂P₂ are HSE06's own, on that build. They're how far the whole zone's edges move, against the mean potential, when the coupling is turned on.", "check_against_measurements": {"summary": "The valence offsets were compared with published measurements on 103 pairs, whatever face was measured, and the conduction offsets on 40, many of them derived from measured gaps. They were 0.91 and 0.93 eV off (root mean square). Half of the valence offsets were within 0.38 eV, but 19 missed by over 1 eV, and the worst by 3.9 eV. Sorted afterwards, those with a face that is said to be made neutral by a partly filled plane, or with a warning of a field, did no better than predicting no change, and those with a gap of over 6 eV were about 1.2 eV off. The work and the dipole are unchecked. About a fifth of the library was added after this comparison: most of its magnets, ordered alloys and semimetals, every crystal of over 24 atoms, and those with Pr, Nd or a noble gas.", "properties": {"valence offset": {"bar": "missed, with a mean error in a change of 0.92 eV, against a bar of 0.35 and 1.76 for predicting no change", "least_change_taken_as_resolved": "0.95 eV"}, "conduction offset": {"bar": "missed, with a mean error in a change of 0.70 eV, against a bar of 0.35 and 1.42 for predicting no change", "least_change_taken_as_resolved": "0.95 eV"}}}, "warnings": ["Nothing tests how far the two crystals would react in time, or whether this interface could be grown. Other faces, endings or oxygen contents can give very different values."], "caution": "Some of these results are doubtful; see the notes after them.", "substrate": {"formula": "PbBr2", "space_group": "Pnma", "lattice_lengths_A": [8.011, 4.732, 9.574], "face": "(001)", "cells_in_the_ending": 1, "outer_planes_before_relaxing": "Br, PbBr at 0.7 Å, PbBr at 2.4 Å", "on_the_relaxed_bare_face": "each element's outermost atom lies at a depth of 0.0 Å for Br and 0.9 Å for Pb", "hse06_gap_eV": 3.39, "r2scan_rvv10_gap_without_spin_orbit_coupling_eV": 3.55, "spin_orbit_coupling_included": true, "bare_ionisation_energy_eV": 6.88, "bare_electron_affinity_eV": 3.49}, "film": {"formula": "ThCu2P2", "space_group": "P-3m1", "lattice_lengths_A": [3.998, 3.998, 6.475], "face": "(0001)", "cells_in_the_ending": 1, "outer_planes_before_relaxing": "Cu, P at 0.6 Å, Th at 2.4 Å", "on_the_relaxed_bare_face": "each element's outermost atom lies at a depth of 0.0 Å for Cu, 0.3 Å for P and 2.0 Å for Th", "note": "The lattice lengths are the unstrained crystal's, and the bare levels the strained film's.", "hse06_gap_eV": 0.34, "r2scan_rvv10_gap_without_spin_orbit_coupling_eV": 0.2, "spin_orbit_coupling_included": true, "bare_ionisation_energy_eV": 4.86, "bare_electron_affinity_eV": 4.53}, "fit": "8 cells of ThCu₂P₂(0001) on 3 of PbBr₂(001), with [11-20] along [100], in 113.7 Å² and 232 atoms; the film is strained by +2.5% and +0.2% in the plane and −0.7% along its normal", "values": {"valence_offset_eV": 2.55, "conduction_offset_eV": -0.51, "work_of_separation_J_per_m2": 0.41, "shortest_distance_across_A": 2.65, "interface_dipole_eV": 0.53, "alignment": "straddling (type I), with the lower conduction edge in ThCu₂P₂ and the higher valence edge in ThCu₂P₂"}, "standard_errors": {}, "definitions": {"valence_offset_eV": "The film's valence edge less the substrate's.", "conduction_offset_eV": "The film's conduction edge less the substrate's.", "work_of_separation_J_per_m2": "The energy to part the interface into two relaxed slabs, with the film still strained.", "shortest_distance_across_A": "The shortest distance between an atom of the substrate and one of the film.", "interface_dipole_eV": "How far joining raises the film's levels against the substrate's, from where a common vacuum level puts them."}, "search": ["the learned potential PET-MAD, with D3's dispersion, relaxed 32 placings, and has a work of separation of 0.49 J/m² for this one", "PbBr₂ ends, before relaxing and in one cell of its face, in Br, PbBr at 0.7 Å, PbBr at 2.4 Å", "ThCu₂P₂ ends, before relaxing and in one cell of its face, in Cu, P at 0.6 Å, Th at 2.4 Å"], "other_endings": [], "bonding": "shortest distance across 2.65 Å (Cu–Br, the film's atom first); contacts within 1.17 times their covalent radii and 0.7 Å of both atoms' shortest: Cu–Br 4.4 per nm² at 2.65–2.78 Å, Cu–Pb 0.9 per nm² at 3.11 Å", "structure": {"cell_A": [[0.0, 8.011, 0.0], [-14.195, 0.0, 0.0], [0.0, 0.0, 57.6]], "symbols": "Br Pb Br Br Pb Br Br Pb Br Br Pb Br Br Pb Br Br Pb Br Br Pb Br Br Pb Br Br Pb Br Br Pb Br Br Pb Br Br Pb Br Br Pb Br Br Pb Br Br Pb Br Br Pb Br Br Pb Br Br Pb Br Br Pb Br Br Pb Br Br Pb Br Br Pb Br Br Pb Br Br Pb Br Cu P Th P Cu Cu P Th P Cu Cu P Th P Cu Cu P Th P Cu Cu P Th P Cu Cu P Th P Cu Cu P Th P Cu Cu P Th P Cu Cu P Th P Cu Cu P Th P Cu Cu P Th P Cu Cu P Th P Cu Cu P Th P Cu Cu P Th P Cu Cu P Th P Cu Cu P Th P Cu Cu P Th P Cu Cu P Th P Cu Cu P Th P Cu Cu P Th P Cu Cu P Th P Cu Cu P Th P Cu Cu P Th P Cu Cu P Th P Cu Cu P Th P Cu Cu P Th P Cu Cu P Th P Cu Cu P Th P Cu Cu P Th P Cu Cu P Th P Cu Cu P Th P Cu Cu P Th P Cu", "substrate_atoms": 72, "positions_from_the_learned_potential_A": [[-5.91, 7.85, 7.18], [-8.28, 6.07, 8.12], [-8.28, 2.74, 7.83], [-5.91, 4.97, 9.6], [-5.92, 1.81, 9.43], [-8.28, 7.79, 10.39], [-8.28, 3.86, 12.08], [-5.91, 5.88, 12.76], [-5.91, 1.14, 12.88], [-8.28, 6.87, 14.38], [-8.28, 2.13, 14.5], [-5.91, 4.15, 15.18], [-5.91, 0.14, 16.86], [-8.28, 6.14, 17.55], [-8.28, 2.87, 17.67], [-5.91, 5.14, 19.17], [-5.91, 1.88, 19.29], [-8.27, 7.86, 20.01], [-8.3, 4.04, 21.78], [-5.99, 6.11, 22.4], [-5.95, 1.27, 22.44], [-8.24, 6.88, 24.2], [-8.3, 2.19, 24.16], [-5.87, 4.04, 24.62], [-1.18, 7.85, 7.18], [-3.54, 6.07, 8.12], [-3.55, 2.74, 7.83], [-1.18, 4.97, 9.6], [-1.19, 1.81, 9.43], [-3.55, 7.79, 10.39], [-3.55, 3.86, 12.08], [-1.18, 5.88, 12.76], [-1.18, 1.14, 12.88], [-3.55, 6.87, 14.38], [-3.55, 2.13, 14.5], [-1.18, 4.15, 15.18], [-1.18, 0.14, 16.86], [-3.55, 6.14, 17.55], [-3.55, 2.87, 17.67], [-1.18, 5.14, 19.17], [-1.18, 1.88, 19.29], [-3.52, 7.88, 20.03], [-3.44, 4.05, 21.8], [-1.11, 5.9, 22.09], [-1.24, 1.06, 22.7], [-4.06, 7.14, 24.48], [-3.54, 2.14, 24.21], [-1.05, 4.52, 24.64], [-10.64, 7.85, 7.18], [-13.01, 6.07, 8.12], [-13.01, 2.74, 7.83], [-10.64, 4.97, 9.6], [-10.65, 1.81, 9.43], [-13.01, 7.79, 10.39], [-13.01, 3.86, 12.08], [-10.65, 5.88, 12.76], [-10.65, 1.14, 12.88], [-13.01, 6.87, 14.38], [-13.01, 2.13, 14.5], [-10.65, 4.15, 15.18], [-10.65, 0.14, 16.86], [-13.01, 6.14, 17.55], [-13.01, 2.87, 17.67], [-10.65, 5.14, 19.17], [-10.65, 1.88, 19.29], [-13.05, 7.87, 20.05], [-13.07, 4.02, 21.67], [-10.58, 6.13, 22.39], [-10.57, 1.25, 22.42], [-12.54, 7.18, 24.46], [-13.09, 2.16, 24.23], [-10.8, 4.08, 24.6], [-9.96, 3.57, 50.42], [-8.77, 1.57, 50.21], [-11.14, 1.57, 48.45], [-9.93, 3.57, 46.75], [-8.74, 1.57, 46.11], [-9.95, 3.57, 44.34], [-8.76, 1.57, 43.73], [-11.12, 1.57, 42.01], [-9.93, 3.57, 40.29], [-8.74, 1.57, 39.68], [-9.95, 3.57, 37.91], [-8.76, 1.57, 37.3], [-11.12, 1.57, 35.58], [-9.93, 3.57, 33.86], [-8.74, 1.57, 33.24], [-9.46, 3.57, 31.48], [-8.3, 1.57, 30.89], [-10.67, 1.57, 29.15], [-9.39, 3.57, 27.53], [-8.26, 1.57, 27.17], [-6.42, 1.57, 50.42], [-5.22, 7.58, 50.21], [-7.59, 7.58, 48.45], [-6.39, 1.57, 46.75], [-5.19, 7.58, 46.11], [-6.4, 1.57, 44.34], [-5.22, 7.58, 43.73], [-7.57, 7.58, 42.01], [-6.38, 1.57, 40.29], [-5.19, 7.58, 39.68], [-6.4, 1.57, 37.91], [-5.22, 7.58, 37.3], [-7.57, 7.58, 35.58], [-6.38, 1.57, 33.86], [-5.19, 7.58, 33.24], [-5.89, 1.56, 31.49], [-4.73, 7.57, 30.89], [-7.09, 7.59, 29.19], [-5.92, 1.55, 27.4], [-4.69, 7.54, 26.98], [-9.96, 7.58, 50.42], [-8.77, 5.57, 50.21], [-11.14, 5.57, 48.45], [-9.93, 7.58, 46.75], [-8.74, 5.58, 46.11], [-9.95, 7.57, 44.34], [-8.76, 5.57, 43.73], [-11.12, 5.58, 42.01], [-9.93, 7.58, 40.29], [-8.74, 5.58, 39.68], [-9.95, 7.57, 37.91], [-8.76, 5.57, 37.3], [-11.12, 5.58, 35.58], [-9.93, 7.58, 33.86], [-8.74, 5.58, 33.24], [-9.45, 7.58, 31.48], [-8.27, 5.58, 30.9], [-10.64, 5.6, 29.18], [-9.47, 7.6, 27.45], [-8.26, 5.6, 27.15], [-6.42, 5.57, 50.42], [-5.22, 3.57, 50.21], [-7.59, 3.57, 48.45], [-6.39, 5.57, 46.75], [-5.19, 3.57, 46.11], [-6.4, 5.57, 44.34], [-5.22, 3.57, 43.73], [-7.57, 3.57, 42.01], [-6.38, 5.57, 40.29], [-5.19, 3.57, 39.68], [-6.4, 5.57, 37.91], [-5.22, 3.57, 37.3], [-7.57, 3.57, 35.58], [-6.38, 5.57, 33.86], [-5.19, 3.57, 33.24], [-5.88, 5.57, 31.5], [-4.7, 3.56, 30.89], [-7.08, 3.58, 29.24], [-5.91, 5.6, 27.59], [-4.77, 3.58, 27.09], [-2.87, 3.57, 50.42], [-1.68, 1.57, 50.21], [-4.04, 1.57, 48.45], [-2.84, 3.57, 46.75], [-1.65, 1.57, 46.11], [-2.85, 3.57, 44.34], [-1.67, 1.57, 43.73], [-4.02, 1.57, 42.01], [-2.83, 3.57, 40.29], [-1.65, 1.57, 39.68], [-2.85, 3.57, 37.91], [-1.67, 1.57, 37.3], [-4.02, 1.57, 35.58], [-2.83, 3.57, 33.86], [-1.65, 1.57, 33.24], [-2.34, 3.56, 31.48], [-1.2, 1.56, 30.88], [-3.58, 1.54, 29.16], [-2.4, 3.54, 27.49], [-1.18, 1.57, 27.19], [-13.51, 1.57, 50.42], [-12.32, 7.58, 50.21], [-0.49, 7.58, 48.45], [-13.48, 1.57, 46.75], [-12.29, 7.58, 46.11], [-13.5, 1.57, 44.34], [-12.31, 7.58, 43.73], [-0.47, 7.58, 42.01], [-13.48, 1.57, 40.29], [-12.29, 7.58, 39.68], [-13.5, 1.57, 37.91], [-12.31, 7.58, 37.3], [-0.47, 7.58, 35.58], [-13.48, 1.57, 33.86], [-12.29, 7.58, 33.24], [-13.0, 1.57, 31.47], [-11.82, 7.59, 30.89], [-14.19, 7.56, 29.16], [-13.02, 1.61, 27.33], [-11.85, 7.56, 26.97], [-2.87, 7.58, 50.42], [-1.68, 5.57, 50.21], [-4.04, 5.57, 48.45], [-2.84, 7.58, 46.75], [-1.65, 5.58, 46.11], [-2.85, 7.57, 44.34], [-1.67, 5.57, 43.73], [-4.02, 5.58, 42.01], [-2.83, 7.58, 40.29], [-1.65, 5.58, 39.68], [-2.85, 7.57, 37.91], [-1.67, 5.57, 37.3], [-4.02, 5.58, 35.58], [-2.83, 7.58, 33.86], [-1.65, 5.58, 33.24], [-2.35, 7.57, 31.48], [-1.17, 5.58, 30.89], [-3.54, 5.58, 29.17], [-2.31, 7.57, 27.46], [-1.16, 5.53, 27.03], [-13.51, 5.57, 50.42], [-12.32, 3.57, 50.21], [-0.49, 3.57, 48.45], [-13.48, 5.57, 46.75], [-12.29, 3.57, 46.11], [-13.5, 5.57, 44.34], [-12.31, 3.57, 43.73], [-0.47, 3.57, 42.01], [-13.48, 5.57, 40.29], [-12.29, 3.57, 39.68], [-13.5, 5.57, 37.91], [-12.31, 3.57, 37.3], [-0.47, 3.57, 35.58], [-13.48, 5.57, 33.86], [-12.29, 3.57, 33.24], [-12.98, 5.58, 31.49], [-11.83, 3.58, 30.88], [-14.19, 3.57, 29.2], [-12.99, 5.55, 27.55], [-11.76, 3.62, 27.08]], "relaxed_positions_A": [[-5.91, 7.85, 7.18], [-8.28, 6.07, 8.12], [-8.28, 2.74, 7.83], [-5.91, 4.97, 9.6], [-5.92, 1.81, 9.43], [-8.28, 7.79, 10.39], [-8.28, 3.86, 12.08], [-5.91, 5.88, 12.76], [-5.91, 1.14, 12.88], [-8.28, 6.87, 14.38], [-8.28, 2.13, 14.5], [-5.91, 4.15, 15.18], [-5.91, 0.14, 16.86], [-8.28, 6.14, 17.55], [-8.28, 2.87, 17.67], [-5.91, 5.14, 19.17], [-5.91, 1.88, 19.29], [-8.27, 7.87, 19.97], [-8.3, 3.97, 21.73], [-5.95, 6.12, 22.43], [-5.92, 1.25, 22.42], [-8.25, 6.87, 24.15], [-8.3, 2.21, 24.09], [-5.89, 4.04, 24.6], [-1.18, 7.85, 7.18], [-3.54, 6.07, 8.12], [-3.55, 2.74, 7.83], [-1.18, 4.97, 9.6], [-1.19, 1.81, 9.43], [-3.55, 7.79, 10.39], [-3.55, 3.86, 12.08], [-1.18, 5.88, 12.76], [-1.18, 1.14, 12.88], [-3.55, 6.87, 14.38], [-3.55, 2.13, 14.5], [-1.18, 4.15, 15.18], [-1.18, 0.14, 16.86], [-3.55, 6.14, 17.55], [-3.55, 2.87, 17.67], [-1.18, 5.14, 19.17], [-1.18, 1.88, 19.29], [-3.53, 7.88, 19.98], [-3.43, 4.02, 21.78], [-1.08, 5.86, 22.16], [-1.25, 1.08, 22.63], [-4.0, 7.09, 24.44], [-3.54, 2.15, 24.22], [-1.05, 4.41, 24.63], [-10.64, 7.85, 7.18], [-13.01, 6.07, 8.12], [-13.01, 2.74, 7.83], [-10.64, 4.97, 9.6], [-10.65, 1.81, 9.43], [-13.01, 7.79, 10.39], [-13.01, 3.86, 12.08], [-10.65, 5.88, 12.76], [-10.65, 1.14, 12.88], [-13.01, 6.87, 14.38], [-13.01, 2.13, 14.5], [-10.65, 4.15, 15.18], [-10.65, 0.14, 16.86], [-13.01, 6.14, 17.55], [-13.01, 2.87, 17.67], [-10.65, 5.14, 19.17], [-10.65, 1.88, 19.29], [-13.04, 7.88, 20.01], [-13.07, 3.99, 21.62], [-10.6, 6.1, 22.38], [-10.59, 1.22, 22.39], [-12.65, 7.11, 24.35], [-13.05, 2.09, 24.18], [-10.79, 4.09, 24.58], [-9.82, 3.56, 50.43], [-8.63, 1.56, 50.23], [-10.99, 1.56, 48.47], [-9.79, 3.57, 46.76], [-8.6, 1.56, 46.13], [-9.81, 3.56, 44.36], [-8.62, 1.56, 43.75], [-10.98, 1.56, 42.03], [-9.78, 3.56, 40.3], [-8.6, 1.56, 39.69], [-9.81, 3.56, 37.93], [-8.62, 1.56, 37.32], [-10.98, 1.56, 35.59], [-9.78, 3.56, 33.87], [-8.6, 1.56, 33.26], [-9.46, 3.57, 31.52], [-8.3, 1.57, 30.91], [-10.66, 1.57, 29.16], [-9.4, 3.56, 27.5], [-8.26, 1.56, 27.13], [-6.27, 1.56, 50.43], [-5.08, 7.57, 50.23], [-7.44, 7.57, 48.47], [-6.24, 1.56, 46.76], [-5.05, 7.57, 46.13], [-6.26, 1.56, 44.36], [-5.07, 7.57, 43.75], [-7.43, 7.57, 42.03], [-6.24, 1.56, 40.3], [-5.05, 7.57, 39.69], [-6.26, 1.56, 37.93], [-5.07, 7.57, 37.32], [-7.43, 7.57, 35.59], [-6.24, 1.56, 33.87], [-5.05, 7.57, 33.26], [-5.9, 1.56, 31.51], [-4.73, 7.56, 30.92], [-7.09, 7.58, 29.2], [-5.92, 1.54, 27.37], [-4.69, 7.54, 26.97], [-9.82, 7.57, 50.43], [-8.63, 5.57, 50.23], [-10.99, 5.57, 48.47], [-9.79, 7.57, 46.76], [-8.6, 5.57, 46.13], [-9.81, 7.57, 44.36], [-8.62, 5.57, 43.75], [-10.98, 5.57, 42.03], [-9.78, 7.57, 40.3], [-8.6, 5.57, 39.69], [-9.81, 7.57, 37.93], [-8.62, 5.57, 37.32], [-10.98, 5.57, 35.59], [-9.78, 7.57, 33.87], [-8.6, 5.57, 33.26], [-9.46, 7.58, 31.51], [-8.28, 5.57, 30.92], [-10.65, 5.58, 29.19], [-9.47, 7.59, 27.43], [-8.26, 5.6, 27.11], [-6.27, 5.57, 50.43], [-5.08, 3.56, 50.23], [-7.44, 3.56, 48.47], [-6.24, 5.57, 46.76], [-5.05, 3.57, 46.13], [-6.26, 5.56, 44.36], [-5.07, 3.56, 43.75], [-7.43, 3.57, 42.03], [-6.24, 5.57, 40.3], [-5.05, 3.57, 39.69], [-6.26, 5.56, 37.93], [-5.07, 3.56, 37.32], [-7.43, 3.57, 35.59], [-6.24, 5.57, 33.87], [-5.05, 3.57, 33.26], [-5.9, 5.57, 31.53], [-4.71, 3.56, 30.92], [-7.07, 3.58, 29.22], [-5.91, 5.6, 27.55], [-4.77, 3.59, 27.06], [-2.73, 3.56, 50.43], [-1.53, 1.56, 50.23], [-3.9, 1.56, 48.47], [-2.69, 3.57, 46.76], [-1.5, 1.56, 46.13], [-2.71, 3.56, 44.36], [-1.53, 1.56, 43.75], [-3.88, 1.56, 42.03], [-2.69, 3.56, 40.3], [-1.5, 1.56, 39.69], [-2.71, 3.56, 37.93], [-1.53, 1.56, 37.32], [-3.88, 1.56, 35.59], [-2.69, 3.56, 33.87], [-1.5, 1.56, 33.26], [-2.35, 3.56, 31.51], [-1.19, 1.56, 30.9], [-3.57, 1.53, 29.17], [-2.41, 3.54, 27.48], [-1.19, 1.56, 27.14], [-13.37, 1.56, 50.43], [-12.18, 7.57, 50.23], [-0.35, 7.57, 48.47], [-13.34, 1.56, 46.76], [-12.15, 7.57, 46.13], [-13.36, 1.56, 44.36], [-12.17, 7.57, 43.75], [-0.33, 7.57, 42.03], [-13.33, 1.56, 40.3], [-12.15, 7.57, 39.69], [-13.36, 1.56, 37.93], [-12.17, 7.57, 37.32], [-0.33, 7.57, 35.59], [-13.33, 1.56, 33.87], [-12.15, 7.57, 33.26], [-13.01, 1.56, 31.49], [-11.83, 7.58, 30.91], [-14.19, 7.55, 29.17], [-13.02, 1.59, 27.3], [-11.84, 7.55, 26.98], [-2.73, 7.57, 50.43], [-1.53, 5.57, 50.23], [-3.9, 5.57, 48.47], [-2.69, 7.57, 46.76], [-1.5, 5.57, 46.13], [-2.71, 7.57, 44.36], [-1.53, 5.57, 43.75], [-3.88, 5.57, 42.03], [-2.69, 7.57, 40.3], [-1.5, 5.57, 39.69], [-2.71, 7.57, 37.93], [-1.53, 5.57, 37.32], [-3.88, 5.57, 35.59], [-2.69, 7.57, 33.87], [-1.5, 5.57, 33.26], [-2.35, 7.57, 31.51], [-1.17, 5.57, 30.91], [-3.55, 5.57, 29.18], [-2.33, 7.56, 27.44], [-1.16, 5.53, 27.03], [-13.37, 5.57, 50.43], [-12.18, 3.56, 50.23], [-0.35, 3.56, 48.47], [-13.34, 5.57, 46.76], [-12.15, 3.57, 46.13], [-13.36, 5.56, 44.36], [-12.17, 3.56, 43.75], [-0.33, 3.57, 42.03], [-13.33, 5.57, 40.3], [-12.15, 3.57, 39.69], [-13.36, 5.56, 37.93], [-12.17, 3.56, 37.32], [-0.33, 3.57, 35.59], [-13.33, 5.57, 33.87], [-12.15, 3.57, 33.26], [-13.0, 5.57, 31.52], [-11.83, 3.57, 30.91], [-14.2, 3.58, 29.19], [-13.0, 5.55, 27.51], [-11.76, 3.61, 27.04]], "largest_force_eV_per_A": 0.033}, "notes_on_the_results": {"warnings": ["The comparison with measurements had no search of the whole zone, and took every spin–orbit shift from r²SCAN, so it doesn't test how the edges of PbBr₂ and ThCu₂P₂ are found here."]}, "run_times": ["structure search with the learned potential PET-MAD and D3 (232 atoms): 345 s on 16 vCPUs (AMD EPYC).", "r²SCAN+rVV10 potentials and edges of a bulk crystal in our DFT code, 2 runs (5 to 12 atoms): 5 to 8 s each on 16 vCPUs (AMD EPYC).", "HSE06 band edges of a bulk crystal in our DFT code, 2 runs (5 to 12 atoms): 11 to 13 s each on 16 vCPUs (AMD EPYC, Intel Xeon).", "r²SCAN+rVV10 relaxation of a slab in our DFT code, 3 runs (72 to 232 atoms): 27 to 630 s each on 16 vCPUs (AMD EPYC).", "r²SCAN+rVV10 single point of a slab in our DFT code (232 atoms): 303 s on 60 vCPUs (Intel Xeon).", "r²SCAN+rVV10 single point of a slab in our DFT code, 2 runs (72 to 160 atoms): 32 to 248 s each on 16 vCPUs (AMD EPYC).", "HSE06 band edges of PbBr₂, at listed points and over the zone, in our DFT code (12 atoms): 16 s on 16 vCPUs (AMD EPYC).", "HSE06 band edges of PbBr₂ over the zone, without and with spin–orbit coupling, each started from r²SCAN, in our DFT code (12 atoms): 86 s on 16 vCPUs (Intel Xeon).", "HSE06 band edges of ThCu₂P₂, at listed points and over the zone, in our DFT code (5 atoms): 13 s on 16 vCPUs (AMD EPYC).", "HSE06 band edges of ThCu₂P₂ over the zone, without and with spin–orbit coupling, each started from r²SCAN, in our DFT code (5 atoms): 211 s on 16 vCPUs (Intel Xeon)."]}